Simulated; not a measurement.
{"formula": "Y2AlGe6", "space_group": "C2/m", "property": "Bader charges", "method": {"name": "r²SCAN, with Bader's analysis of the density", "program": "our DFT code", "known_error": "In our tests on over 100 crystals, our DFT code's and VASP's mean charges of an element differed by 0.01 e in the median, and by about 0.3 e at most, in perchlorates, where our DFT code's match a calculation with all the electrons."}, "notes": ["Sites are numbered by element in the order of the structure's list, and are given only where an element's atoms differ by 0.05 e or more.", "A Bader charge is not an oxidation state: in a salt it's usually smaller, and in an alloy it also counts how the atoms share the space.", "Our own script averages the atoms' charges, and gives any maximum of the density on a bond between two like atoms of a non-metal or metalloid to those atoms.", "Electrons between the atoms, as in an electride, count as an atom's unless the density has a maximum there."], "values": {"mean_charges_e": {"Y": 1.64, "Al": 1.73, "Ge": -0.83}, "charges_of_unlike_sites_e": {"Ge1": -0.66, "Ge2": -1.49, "Ge3": -0.95, "Ge4": -0.65, "Ge5": -0.63}, "mean_basin_volumes_Å3": {"Y": 16.3, "Al": 8.1, "Ge": 23.6}}, "structure": {"cell": {"a": 8.318, "b": 8.54, "c": 10.489, "beta": 102.16}, "sites": [["Y", "8j", 0.0907, 0.2472, 0.3382], ["Al", "4i", 0.1967, 0, 0.8004], ["Ge", "4i", 0.0711, 0, 0.1172], ["Ge", "4i", 0.1468, 0, 0.5582], ["Ge", "4i", 0.3666, 0, 0.4128], ["Ge", "4i", 0.4927, 0, 0.1178], ["Ge", "8j", 0.2172, 0.2868, 0.8828]], "relaxed_in": "r²SCAN", "starting_structure": "a guess, made by putting other elements into another crystal's structure, and relaxing or resizing it with learned potentials"}, "ground_state": {"method": "r²SCAN", "program": "our DFT code", "energy_above_hull_meV_per_atom": 50, "magnetic_order": "none"}, "run_times": {"this_property": ["Our DFT code, r²SCAN single point with Bader charges (18 atoms, 240 k-points): 41 s on 16 vCPUs (Intel Xeon)."]}}